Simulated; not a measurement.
{"material": "amorphous Si₄₅Y₂₉Al₂₁Ti₅ oxynitride with 30% N", "family": "silicate, aluminate and oxynitride glasses", "design": {"Al": 21, "Mg": 0, "Sr": 0, "La": 0, "Y": 29, "Sc": 0, "Ta": 0, "Ti": 5, "nitrogen": 30}, "nominal_atomic_percent": {"Si": 17.84, "Y": 11.5, "Al": 8.33, "Ti": 1.98, "O": 42.24, "N": 18.1}, "method": "One small cell of this glass, which a learned potential quenched from the melt. r²SCAN in the DFT code relaxed the atoms without spin, in a cell whose volume the potential had set, and HSE06 was run on the result. A gap lies between a cell's highest filled and lowest empty levels at Γ, so tail and defect states count. The formation energy is from the elements' crystals and O₂ and N₂ molecules, with no correction. The quench is many orders of magnitude faster than any real melt's, and the glass has no hydrogen or pores, so a deposited film may be denser or lighter. This composition may crystallise, unmix or lose nitrogen when it is really melted.", "check_against_measurements": "None of these values has been checked against measurements.", "atoms_in_the_cell": {"Al": 6, "N": 15, "O": 34, "Si": 15, "Ti": 2, "Y": 9}, "shows_crystalline_order": false, "formation_energy_ev_per_atom": -2.614, "r2scan_gap_ev": 2.604, "hse06_gap_ev": 3.75, "relaxation": {"converged": true, "steps": 9, "energy_change_ev": -0.163, "largest_force_left_ev_per_angstrom": 0.018}, "structure_from_the_learned_potential": {"cubic_cell_side_angstrom": 10.103, "positions_angstrom": {"Al": [[7.554, 2.74, 7.101], [6.134, 0.13, 8.379], [9.411, 0.406, 8.078], [4.413, 2.162, 6.733], [7.163, 5.622, 9.082], [2.857, 3.805, 4.173]], "N": [[7.886, 7.005, 6.386], [1.467, 2.763, 5.228], [9.108, 1.31, 3.963], [6.14, 1.532, 7.114], [3.695, 0.768, 5.75], [9.316, 8.445, 4.324], [4.654, 7.01, 2.707], [9.231, 2.932, 6.189], [5.847, 4.659, 3.344], [6.215, 1.963, 3.912], [1.427, 0.021, 4.555], [8.094, 4.369, 8.108], [7.016, 9.635, 3.321], [5.318, 6.676, 5.458], [0.783, 3.694, 8.249]], "O": [[7.453, 9.827, 9.459], [4.109, 3.281, 1.07], [4.392, 3.438, 5.384], [3.39, 2.205, 8.161], [7.29, 6.837, 3.466], [3.571, 9.519, 2.279], [6.942, 3.941, 5.753], [2.03, 4.418, 2.68], [8.431, 6.716, 9.502], [7.697, 1.568, 1.633], [0.055, 9.967, 2.13], [8.625, 1.97, 8.528], [5.894, 6.349, 8.157], [0.096, 5.613, 5.834], [3.127, 2.1, 3.418], [8.516, 9.682, 6.781], [2.712, 9.609, 8.763], [3.27, 8.112, 4.714], [2.684, 5.387, 9.844], [6.561, 5.027, 0.492], [0.642, 7.445, 10.091], [8.471, 8.255, 1.54], [2.963, 7.043, 7.014], [0.358, 8.047, 6.939], [9.528, 3.568, 0.434], [2.801, 5.496, 4.852], [0.798, 1.049, 7.314], [9.451, 5.952, 1.837], [4.92, 0.595, 9.637], [9.973, 10.084, 9.701], [9.394, 4.018, 3.692], [5.835, 8.815, 7.192], [2.529, 1.302, 0.451], [1.922, 7.579, 2.514]], "Si": [[3.367, 0.942, 9.182], [7.542, 1.15, 3.248], [9.784, 2.74, 4.608], [6.235, 7.211, 6.85], [5.751, 6.304, 3.768], [2.468, 1.29, 4.689], [7.979, 8.27, 3.196], [3.398, 8.069, 3.019], [9.054, 8.26, 6.131], [9.317, 3.459, 8.941], [0.713, 2.642, 6.887], [9.325, 7.048, 0.666], [3.604, 6.7, 5.569], [0.0, 9.977, 3.778], [5.875, 3.509, 4.561]], "Ti": [[8.567, 5.117, 6.276], [8.545, 0.048, 0.734]], "Y": [[7.973, 4.23, 1.952], [4.586, 1.395, 1.846], [1.909, 3.539, 0.598], [1.681, 9.246, 0.807], [5.766, 0.002, 5.304], [2.197, 9.252, 6.619], [1.371, 6.151, 8.276], [4.495, 5.351, 1.096], [0.755, 5.973, 3.614]]}}, "structure_relaxed_by_dft": {"cubic_cell_side_angstrom": 10.103, "positions_angstrom": {"Al": [[7.556, 2.729, 7.088], [6.112, 0.118, 8.381], [9.444, 0.419, 8.049], [4.41, 2.15, 6.717], [7.194, 5.626, 9.069], [2.853, 3.797, 4.173]], "N": [[7.891, 7.0, 6.386], [1.472, 2.744, 5.221], [9.104, 1.32, 4.003], [6.135, 1.523, 7.106], [3.705, 0.763, 5.721], [9.282, 8.493, 4.33], [4.619, 7.007, 2.715], [9.246, 2.938, 6.22], [5.86, 4.679, 3.332], [6.212, 1.983, 3.891], [1.436, 0.005, 4.534], [8.127, 4.377, 8.09], [7.007, 9.668, 3.242], [5.314, 6.686, 5.459], [0.827, 3.674, 8.271]], "O": [[7.361, 9.843, 9.559], [4.117, 3.285, 1.069], [4.41, 3.436, 5.388], [3.373, 2.172, 8.133], [7.273, 6.881, 3.485], [3.551, 9.527, 2.324], [6.944, 3.94, 5.746], [2.011, 4.402, 2.693], [8.478, 6.705, 9.484], [7.754, 1.641, 1.641], [0.027, 9.995, 2.137], [8.631, 1.963, 8.528], [5.9, 6.345, 8.166], [0.102, 5.609, 5.899], [3.132, 2.108, 3.404], [8.505, 9.685, 6.802], [2.666, 9.594, 8.748], [3.229, 8.085, 4.735], [2.687, 5.388, 9.859], [6.604, 5.009, 0.477], [0.667, 7.451, 0.022], [8.48, 8.237, 1.531], [2.978, 7.018, 7.033], [0.359, 8.063, 6.917], [9.538, 3.596, 0.413], [2.799, 5.48, 4.862], [0.82, 1.048, 7.289], [9.446, 5.942, 1.844], [4.876, 0.571, 9.611], [9.922, 10.08, 9.706], [9.364, 4.052, 3.755], [5.833, 8.811, 7.192], [2.533, 1.289, 0.439], [1.909, 7.578, 2.511]], "Si": [[3.332, 0.916, 9.157], [7.551, 1.181, 3.242], [9.782, 2.752, 4.636], [6.239, 7.208, 6.85], [5.737, 6.325, 3.767], [2.477, 1.273, 4.66], [7.973, 8.297, 3.188], [3.371, 8.071, 3.042], [9.044, 8.268, 6.135], [9.344, 3.45, 8.923], [0.741, 2.652, 6.887], [9.343, 7.039, 0.661], [3.599, 6.686, 5.581], [10.093, 9.993, 3.787], [5.882, 3.53, 4.553]], "Ti": [[8.582, 5.095, 6.257], [8.518, 0.035, 0.754]], "Y": [[7.985, 4.199, 1.942], [4.586, 1.393, 1.834], [1.935, 3.528, 0.567], [1.676, 9.261, 0.852], [5.774, 0.008, 5.294], [2.201, 9.227, 6.587], [1.379, 6.136, 8.295], [4.526, 5.345, 1.074], [0.77, 5.946, 3.595]]}}, "run_times": ["a learned potential's quench at 7 K/ps in LAMMPS, 4 melts to a run, 4 runs (401 atoms): 4,812 to 4,849 s each on 4 vCPUs (AMD EPYC).", "a learned potential's quench of 6 small cells in LAMMPS (78 atoms): 243 s on 4 vCPUs (Intel Xeon).", "r²SCAN relaxation, 6 runs (78 to 81 atoms): 16 to 114 s each on 16 vCPUs (AMD EPYC, Intel Xeon).", "r²SCAN single point, 6 runs (78 to 81 atoms): 5 to 28 s each on 16 vCPUs (AMD EPYC, Intel Xeon).", "HSE06 single point, 6 runs (78 to 81 atoms): 13 to 29 s each on 16 vCPUs (AMD EPYC, Intel Xeon)."]}